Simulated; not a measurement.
{"series": "Defects on a site of La in rhombohedral LaAlO3, at the charge -1", "what_changes": "the guest", "about": "These values are gathered from the members' own records, and the series may have further members that aren't given here. A pair of members is compared in the methods that have both. The methods disagree on it if two put it in opposite orders, each by more than any stated margin, and it's otherwise too close to tell if one is within that margin. Signs are counted likewise. A percentage is null where the mean size is within the margin. Agreement between methods doesn't show that they're right.", "quantities": [{"quantity": "the relaxation volume with the Fermi level tied to the valence band's edge, in Å³", "methods_and_checks": ["Plane-wave PAW DFT, from supercells' stresses, with each method on its own lattice. Against measurements, and as a share of their mean size, HSE06 missed the volumes of 12 dopants in Si, Ge, GaAs and diamond by 20% on average, the pressure shifts of 16 levels in Si, Ge, GaAs and InP by 19%, and the traceless dipoles of 6 defects in Si and diamond by 26%, with every clear sign right. Most of those levels' shifts are largely the band's own. No other host was checked, and so no oxide or nitride."], "members": [{"member": "Ca on a site of La", "HSE06": -1.9, "DD-r²SCAN": -2.0, "r²SCAN": -2.2, "HSEsol": -1.9}, {"member": "Sr on a site of La", "HSE06": 0.3, "DD-r²SCAN": 0.1, "r²SCAN": 0.1, "HSEsol": 0.2}, {"member": "a vacancy of La", "HSE06": 0.1, "DD-r²SCAN": 0.6, "HSEsol": 0.0}], "agreement": {"margin": 0.7, "all methods": {"on_each_member's_sign": {"agree": 1, "disagree": 0, "too_close_to_tell": 2}, "on_each_pair's_order": {"agree": 2, "disagree": 0, "too_close_to_tell": 1}}, "DD-r²SCAN against HSE06": {"on_each_member's_sign": {"agree": 1, "disagree": 0, "too_close_to_tell": 2}, "on_each_pair's_order": {"agree": 2, "disagree": 0, "too_close_to_tell": 1}, "mean_difference": 0.0667, "mean_absolute_difference_as_percent_of_the_mean_size": 34.8, "mean_absolute_difference_in_changes_between_members_as_percent_of_their_mean_size": 31.8}, "HSEsol against HSE06": {"on_each_member's_sign": {"agree": 1, "disagree": 0, "too_close_to_tell": 2}, "on_each_pair's_order": {"agree": 2, "disagree": 0, "too_close_to_tell": 1}, "mean_difference": -0.0667, "mean_absolute_difference_as_percent_of_the_mean_size": 8.7, "mean_absolute_difference_in_changes_between_members_as_percent_of_their_mean_size": 4.5}, "r²SCAN against HSE06": {"on_each_member's_sign": {"agree": 1, "disagree": 0, "too_close_to_tell": 1}, "on_each_pair's_order": {"agree": 1, "disagree": 0}, "mean_difference": -0.25, "mean_absolute_difference_as_percent_of_the_mean_size": 22.7, "mean_absolute_difference_in_changes_between_members_as_percent_of_their_mean_size": 4.5}}}]}